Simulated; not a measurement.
{"reaction": "RuO4 + Si(OSiH3)3 → RuO3 + Si(O)(OSiH3)3", "site": "Si(OSiH3)3 stands for an E′ centre, which is a threefold Si with an unpaired electron. The surface is silica.", "what": "Abstraction. It breaks Ru–O, and makes Si–O.", "about": "In area-selective deposition, unwanted growth often starts at a few sites or flaws of the surface that should stay bare. This is one first reaction at such a site, of a precursor, a fragment of one, an inhibitor, a co-reactant or a by-product. The second reactant is a small molecule that stands for one site of a surface, and its other groups only cap the bonds that would go on into the solid. It's free in the gas, so it lacks the solid's stiffness, crowding and neighbouring sites, and a cap that bends round and binds can set a value or a trend. Each molecule is taken as a monomer, though some dimerise, as many of Al's do. The entropies and rates are those of two free molecules, so they don't give a chance of sticking to a surface. The reaction was listed by rule, so the same pair may react faster in another way, and its molecules may never have been made. A complex may be held by a cap, and needn't be the lowest. Formulas show which atoms were joined at the start, and no multiple bonds.", "method": {"program": "PySCF 2.15.1, in Gaussian basis sets with density fitting. Elements beyond Kr have scalar-relativistic core potentials, and lighter ones no relativity.", "search": "The learned potential OrbMol-v2 searched each molecule's shapes, conformers and spins. It sought the path from random guesses with the bonds half made, and by drawing the free molecules together, and followed each saddle down on both sides. Isomers of one complex are taken to interconvert freely.", "structures": "The lowest few forms of each molecule and the lowest path's saddles were relaxed in ωB97X-D3(BJ), in def2-TZVP with def2-SVP on C and H. So were that path's intermediates, and the reactants' complex and the deepest one where the potential binds them by over 34 kJ/mol, in one whole spin. That functional also gave the harmonic vibrations (by finite differences), the dipoles, the Mayer bond orders and the Hirshfeld charges, whose free atoms are spherical, spin-restricted Hartree–Fock ones.", "energies": "Single points on those structures in def2-TZVPD, with no counterpoise correction. ωB97M-V is the main method, and each molecule has the spin that is lowest in it. Open shells are unrestricted, and so is a singlet saddle, pair's complex or molecule with a partly filled d shell, where ωB97X-D3(BJ) finds that lower. Those states were tested for stability only in that functional, from which the others start. The d⁰ molecules of Cr, Ru and Os were tested too, unless a doubt says otherwise, but are taken as open shells only where all four functionals prefer that by 8 kJ/mol or more, since exact exchange favours it. Other singlet molecules are restricted and untested. r²SCAN has no exact exchange, and usually puts barriers too low. Spin–orbit coupling is left out, but for the levels of free O, OH and halogen atoms, which are from separate first-order PBE0 runs in our DFT code.", "CCSD(T)": "On restricted Hartree–Fock orbitals with a frozen core, in def2-TZVPP, plus MP2's change on going to def2-QZVPP. It isn't extrapolated to a complete basis. Transition metals' outer s and p shells, and the d shells of Ga to Br and In to I, are correlated in these valence bases with no counterpoise correction, which overbinds their saddles and complexes (by up to 26 kJ/mol, or 39%, in a few tests in MP2).", "thermal_terms": "Ideal gases at 1 bar, of rigid rotors with unscaled harmonic vibrations, each in one conformer. The entropy of modes under about 100 cm⁻¹ is damped by Grimme's formula. All the methods share these terms."}, "known_errors": ["Against measurements on small molecules, ωB97M-V missed three of our five marks. Its reaction enthalpies are off by 7 kJ/mol on average (8%) in 27 cases with no transition metal, which passed, and by 20 (24%) in 14 with one, which missed. Its 16 rates of abstraction are off threefold on average, which passed. Its 12 other rates are off twentyfold, and their changes between like cases by 106%, which missed. The worst are its only two of transition metals: Ti(NMe2)4 with NH3 is ten million times too slow, for no known reason, and Fe(CO)4 with H2, which changes spin, 20,000 times too fast. Its 20 activation energies are off by 7 kJ/mol (42%), which missed. In that order CCSD(T), which lacks that Ti case, is off by 6%, 16%, elevenfold, eightfold and 21%. Four more cases have no calculated rate. Nearly all the rates are of silanes and germanes, and none is of Mo, W, Ru, Rh or Ir, nor of an exchange between centres, a silylation, an addition to an oxo or a transfer of O.", "In 47 random cases with a rate, most of them small, a separate search from other random starts gave one over ten times higher in 1 (2%), by 300,000 times, and over ten times lower in 2.", "DFT refines only the potential's lowest saddle for a stage, unless that fails. ", "No site's model was checked against a measurement on a surface. So a small difference between two sites may be chance."], "molecules": {"RuO4": {"spin": "singlet", "reacting_bonds": ["Ru–O 1.66 Å, order 1.58"], "charges_e": ["Ru +1.07"], "dipole_D": 0.0, "symmetry_number": 12}, "Si(OSiH3)3": {"spin": "doublet", "dipole_D": 0.33, "symmetry_number": 3}, "RuO3": {"spin": "singlet", "charges_e": ["Ru +0.79"], "dipole_D": 0.0, "symmetry_number": 6}, "Si(O)(OSiH3)3": {"spin": "doublet", "reacting_bonds": ["Si–O 1.67 Å, order 1.19"], "charges_e": ["Si +0.61"], "dipole_D": 1.33, "symmetry_number": 1}}, "reaction_enthalpy_at_298_K_kJ_mol": {"ωB97M-V": -184.4, "PW6B95-D3(BJ)": -136.7, "PBE0-D3(BJ)": -112.5, "r²SCAN-D4": -46.0, "CCSD(T)": -115.2, "range": "138.4 kJ/mol, 116% of their mean size", "signs": "agree"}, "of_which_zero_point_kJ_mol": -3.4, "reaction_entropy_at_298_K_J_mol_K": 30.7, "ωB97M-V_reaction_free_energy_at_1_bar_kJ_mol": {"100 °C": -195.8, "200 °C": -198.8, "300 °C": -201.8, "400 °C": -204.7}, "paths": [{"whole_spin": "doublet", "tries": 76, "path": "The lowest found, which DFT didn't confirm whole, so it has no rate. A lower one may exist.", "stages": [{"no_saddle_in_DFT": "On the potential the free reactants can fall together into the products' complex with no barrier. ωB97X-D3(BJ) single points at 17 places on that approach, from +29 to -438 kJ/mol over those molecules in their lowest spins, rise by 15 kJ/mol, so there may be a barrier of up to about that, but a search from their top found no saddle of this reaction."}], "lowest_complexes_found": [{"what": "the products' complex", "enthalpy_over_the_free_reactants_at_298_K_kJ_mol": {"ωB97M-V": -428.3, "PW6B95-D3(BJ)": -402.5, "PBE0-D3(BJ)": -383.1, "r²SCAN-D4": -341.2, "range": "87.1 kJ/mol, 22% of their mean size", "signs": "agree"}, "entropy_at_298_K_J_mol_K": -178.3, "parting": ["Ru–O 1.84 Å, order 0.87"], "forming": ["Si–O 1.67 Å, order 1.01"], "charge_on_the_first_reactants_atoms_e": -0.12, "spin_on_them": 0.98}]}], "doubts": ["Some of these results are doubtful; see the notes after them."], "notes_on_the_results": {"doubts": ["The pair has a bound form at -428 kJ/mol in ωB97M-V, far under both the free reactants and the products. Unless only a cap holds that, the molecule may stay on the site instead, or react in another way.", "At 100 °C and 1 bar a complex's free energy in ωB97M-V is 166 kJ/mol under both the free reactants' and the products'. So once collisions have cooled it the pair can be held there."]}, "run_times": ["search over shapes, conformers and spins, with the learned potential OrbMol-v2, 4 runs (4 to 17 atoms): 20 to 60 s each on 4 vCPUs (AMD EPYC, Intel Xeon).", "ωB97X-D3(BJ) relaxations and vibrations, and single points in four functionals, in PySCF, 3 runs (5 to 16 atoms): 175 to 1,794 s each on 8 vCPUs (AMD EPYC).", "ωB97X-D3(BJ) relaxations and vibrations, and single points in four functionals, in PySCF, 2 runs (4 to 17 atoms): 480 to 2,027 s each on 16 vCPUs (AMD EPYC, Intel Xeon).", "search for a reaction's path, with the learned potential OrbMol-v2 (21 atoms): 213 s on 16 vCPUs (Intel Xeon).", "ωB97X-D3(BJ) single points along a path, and a saddle search from its top, in PySCF (21 atoms): 8,516 s on 32 vCPUs (Intel Xeon).", "ωB97X-D3(BJ) relaxation of a complex, its vibrations, and single points in four functionals, in PySCF (21 atoms): 7,030 s on 32 vCPUs (AMD EPYC).", "CCSD(T) in a triple-zeta basis, and MP2 in that and a quadruple-zeta one, in PySCF (5 atoms): 329 s on 8 vCPUs (AMD EPYC).", "CCSD(T) in a triple-zeta basis, and MP2 in that and a quadruple-zeta one, in PySCF, 2 runs (16 to 17 atoms): 6,995 to 15,304 s each on 32 vCPUs (AMD EPYC).", "CCSD(T) in a triple-zeta basis, and MP2 in that and a quadruple-zeta one, in PySCF (4 atoms): 152 s on 4 vCPUs (AMD EPYC)."]}